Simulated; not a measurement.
{"formula": "Ba2Ca3Si4", "space_group": "C2/m", "property": "plasma frequency and Fermi velocity", "method": {"name": "r²SCAN", "program": "The DFT code and BoltzTraP2 26.3.1", "known_error": "In our tests on 28 metals, its plasma frequencies missed the measured ones by 13% in the median and were mostly too high, most of all in the magnets Fe and FeSn, at 1.7 and 2.6 times the measured."}, "notes": ["BoltzTraP2 interpolated the bands from 827 irreducible k-points. The sums over the Fermi surface are at 300 K, without spin–orbit coupling. The plasma frequency is Drude's, unscreened. All electrons are taken to have one mean free path λ, which isn't calculated. Correlations that make electrons heavier are left out.", "These are the figures of the magnetic order that is given, and can change much with that order."], "caution": "The crystal's structure or ground state is in some doubt; see the notes after the results.", "values": {"plasma_frequency_eV": 1.22, "rms_fermi_velocity_1e5_m_per_s": 2.39, "resistivity_times_mean_free_path_1e-16_ohm_m2": 83.3, "lowest_plasma_frequency_eV": 0.64, "highest_plasma_frequency_eV": 1.8, "resistivity_times_mean_free_path_along_best_axis_1e-16_ohm_m2": 39.1, "resistivity_times_mean_free_path_along_worst_axis_1e-16_ohm_m2": 257, "spin_polarisation_of_current_percent": 5}, "structure": {"cell": {"a": 13.281, "b": 4.892, "c": 16.521, "beta": 96.33}, "sites": [["Ba", "4i", 0.0484, 0, 0.3664], ["Ba", "4i", 0.1257, 0, 0.0954], ["Ca", "4i", 0.1319, 0, 0.8581], ["Ca", "4i", 0.2276, 0, 0.5696], ["Ca", "4i", 0.3219, 0, 0.2915], ["Si", "4i", 0.3106, 0, 0.7563], ["Si", "4i", 0.4107, 0, 0.4675], ["Si", "4i", 0.4425, 0, 0.0531], ["Si", "4i", 0.4909, 0, 0.8029]], "relaxed_in": "r²SCAN", "starting_structure": "a guess, made by putting other elements into another crystal's structure, and relaxing or resizing it with learned potentials"}, "ground_state": {"method": "r²SCAN", "program": "dft", "energy_above_hull_meV_per_atom": 105, "magnetic_order": "ferromagnetic", "kind_of_order_is_decided_in_this_method": false}, "notes_on_the_results": {"notes": ["The plasma frequency is 1.80 eV along b, 0.89 at 14° from the normal to the bc plane and 0.64 at 14° from c, with a root mean square of 1.22.", "The resistivity times λ is 39.1 × 10⁻¹⁶ Ω m² along b, 152 at 13° from the normal to the bc plane and 257 at 13° from c, with a harmonic mean of 83.3.", "The mean plasma frequency is 0.88 eV for the majority spin and 0.84 eV for the minority spin, which add in squares. In these sums the two spins have 0.16 and 0.13 states per eV and atom, with root-mean-square velocities of 2.31 and 2.49 × 10⁵ m/s. With one relaxation time, the current's spin polarisation is 5%, in favour of the majority spin.", "The remaining notes are on the crystal's structure and ground state.", "The magnetic order is undecided, since a rougher run with opposed spins, which are slight within the atomic spheres, ended near or below parallel spins and wasn't followed up. DFT often gives a metal weak moments that the real one lacks, so this one's may not be real."]}, "run_times": {"this_property": ["r²SCAN single point with band energies, 7 runs (18 atoms, 200 k-points, spin-polarised): from 43 s (bands at 50 k-points) to 4.2 min (bands at 827 k-points) on 16 vCPUs, summing to 15 min.", "BoltzTraP2, band interpolation and Boltzmann transport, 4 runs (18 atoms, 15 bands): from 2 s (50 irreducible k-points) to 6 s (827 irreducible k-points) on 4 vCPUs (Intel Xeon), summing to 13 s.", "Together these used 4.0 vCPU-hours."]}}